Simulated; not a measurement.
{"material": "Fm-3m LuS(100) on Pnma BaCu₂S₂(100)", "family": "metals on semiconductors and insulators", "design": {"substrate": "BaCu2S2", "film": "LuS", "fit": 1}, "method": "One abrupt interface between two stoichiometric slabs in vacuum, at 0 K, with the film strained to the substrate. Indices are on the axes of each space group's standard setting. Each crystal was relaxed beforehand in r²SCAN+rVV10 in VASP. The learned potential PET-MAD ranked its faces and endings, and with D3 chose the arrangement, and but for magnetic metals and some other magnets set the film's thinning and inner displacements and each slab's far face, which DFT holds as they are. r²SCAN+rVV10 in our DFT code (PAW, 480 eV, dipole correction) relaxed up to 6 Å on each side of the interface, and the same atoms of each slab alone, for up to three pairs of endings. The values are those of the pair with the highest work of separation less the cost of its two cuts, which is the potential's less what the bare slabs gain in DFT. Band edges are those of the unstrained bulk crystals in HSE06, plus any spin–orbit shift from r²SCAN in VASP, lined up by the atoms' potentials in each slab's middle, and followed to the interface along any field there.", "check_against_measurements": {"summary": "The barriers were compared with published measurements on 249 pairs, whatever face was measured and with a pair's two barriers related by its measured gap, and were 0.45 eV off for electrons and 0.53 for holes (root mean square), with the largest misses on wide gaps. Their differences between two substrates under one metal beat predicting none, though for electrons only narrowly without the gaps of over 5 eV, but those between two metals on one substrate didn't: they were 0.44 eV off against 0.38, though 70% of those measured at 0.2 eV or more had the right sign. The works were compared with those of 62 pairs, mostly from liquid drops on ceramics or glass and then raised by 28% (the median by which the solid metals' calculated surface energies exceed their liquids' measured surface tensions), and were 0.76 J/m² too high on average, most of all on nitrides, SiC and diamond, and their differences were worse than predicting none (1.04 against 0.54 J/m²). The dipole is unchecked. Where two metals' barriers were calculated to differ by 0.65 eV or more, the measured difference was typically a third of that, so a ranking of metals is the calculation's, and may not hold in real contacts. The 25 electron barriers that were calculated at 0.6 eV or less, with 1.5 eV or more for holes, were 0.5 eV too low on average. About a fifth of the library was added after this comparison: most of its magnets, ordered alloys and semimetals, every crystal of over 24 atoms, and those with Pr, Nd or a noble gas. Eleven electron barriers with those metals, seven of them Cr's, were then 0.77 eV off, or 0.43 without Cr on BN, which was 2.2 eV too low. Three more were stopped unfinished.", "properties": {"electron barrier": {"bar": "missed, with an error in a change of substrate of 0.63 eV, against a bar of 0.40 and 1.31 for predicting no change", "least_change_taken_as_resolved": "0.65 eV"}, "hole barrier": {"bar": "missed, with an error in a change of substrate of 0.80 eV, against a bar of 0.40 and 1.71 for predicting no change", "least_change_taken_as_resolved": "0.8 eV"}}, "failed": {"a barrier's change between two metals on one substrate": "an error of 0.44 eV, against a bar of 0.40 and 0.38 for predicting no change", "work of separation": "an error in a change of 1.04 J/m², against a bar of 0.45 and 0.54 for predicting no change"}}, "known_limit": "Against measurements of liquid metals on crystals with a gap, this method's works of separation did worse than predicting no change. They are those of ideal, clean faces, and can be many times the measured ones, above all on diamond, SiC and nitrides. Where our DFT code holds a lanthanide's 4f shell in the core, it uses pslibrary's PAW files with an added f projector. That projector was set by agreement with VASP, so a repeat in VASP isn't wholly independent.", "warnings": ["The 4f electrons of Lu are held in the core, as for a trivalent atom, by pslibrary's PAW files with an added f projector that was set by agreement with VASP.", "Nothing tests how far the two crystals would react in time, or whether this interface could be grown. Other faces, endings or oxygen contents can give very different values."], "caution": "Some of these results are doubtful; see the notes after them.", "substrate": {"formula": "BaCu2S2", "space_group": "Pnma", "lattice_lengths_A": [9.189, 4.003, 10.32], "face": "(100)", "cells_in_the_ending": 1, "outer_planes_before_relaxing": "Cu₂, S at 0.6 Å, S at 0.9 Å, Cu₂ at 1.4 Å", "on_the_relaxed_bare_face": "each element's outermost atom lies at a depth of 0.0 Å for Cu, 0.3 Å for S and 2.6 Å for Ba", "hse06_gap_eV": 2.03, "r2scan_rvv10_gap_without_spin_orbit_coupling_eV": 1.29, "spin_orbit_coupling_included": true, "bare_ionisation_energy_eV": 5.42, "bare_electron_affinity_eV": 3.39}, "film": {"formula": "LuS", "space_group": "Fm-3m", "lattice_lengths_A": [5.339, 5.339, 5.339], "face": "(100)", "cells_in_the_ending": 1, "outer_planes_before_relaxing": "LuS, LuS at 2.7 Å", "on_the_relaxed_bare_face": "each element's outermost atom lies at a depth of 0.0 Å for S and 0.4 Å for Lu", "note": "The lattice lengths are the unstrained crystal's, and the bare levels the strained film's.", "bare_work_function_eV": 2.51}, "fit": "9 cells of LuS(100) on 3 of BaCu₂S₂(100), with [011] along [011], in 123.9 Å² and 240 atoms; the film is strained by +1.3% and −4.6% in the plane and +0.4% along its normal", "values": {"electron_barrier_eV": 0.47, "hole_barrier_eV": 1.56, "work_of_separation_J_per_m2": 1.62, "shortest_distance_across_A": 2.36, "interface_dipole_eV": -1.35}, "standard_errors": {}, "definitions": {"electron_barrier_eV": "The substrate's conduction edge less the Fermi level.", "hole_barrier_eV": "The Fermi level less the substrate's valence edge.", "work_of_separation_J_per_m2": "The energy to part the interface into two relaxed slabs, with the film still strained.", "shortest_distance_across_A": "The shortest distance between an atom of the substrate and one of the film.", "interface_dipole_eV": "How far joining raises the film's levels against the substrate's, from where a common vacuum level puts them."}, "search": ["the learned potential PET-MAD, with D3's dispersion, relaxed 30 placings of 3 pairs of endings, and has a work of separation of 1.61 J/m² for this one", "BaCu₂S₂ ends, before relaxing and in one cell of its face, in Cu₂, S at 0.6 Å, S at 0.9 Å, Cu₂ at 1.4 Å", "LuS ends, before relaxing and in one cell of its face, in LuS, LuS at 2.7 Å"], "other_endings": ["in the same DFT with BaCu₂S₂ ending in S, Ba₂ at 0.9 Å, S at 1.7 Å, Cu₂ at 2.5 Å, which ranks 0.85 J/m² behind: electron barrier 0.56 eV, hole barrier 1.47 eV, dipole +0.20 eV and work of separation 0.77 J/m², with a bare ionisation energy of 3.78 eV for BaCu₂S₂ and Lu–S nearest across (its joined cell's furthest atom, of S, moved 0.37 Å; less sure, for states deep in a bare slab's gap)", "in the same DFT with BaCu₂S₂ ending in Ba, S at 0.8 Å, Cu₂ at 1.6 Å, S at 2.0 Å (the cut goes through a plane of Ba₂, and leaves it partly filled, with Ba), which ranks 0.95 J/m² behind: electron barrier 0.29 eV, hole barrier 1.74 eV, dipole +0.78 eV and work of separation 0.68 J/m², with a bare ionisation energy of 3.46 eV for BaCu₂S₂ and Lu–S nearest across (its joined cell's furthest atom, of Cu, moved 1.35 Å; less sure, for a field in a slab and a rearranged joined cell)"], "bonding": "shortest distance across 2.36 Å (S–Cu, the film's atom first); contacts within 1.17 times their covalent radii and 0.7 Å of both atoms' shortest: S–Cu 4.0 per nm² at 2.36–2.62 Å, Lu–S 7.3 per nm² at 2.58–2.92 Å, Lu–Cu 12.9 per nm² at 2.75–3.29 Å", "structure": {"cell_A": [[4.003, 10.32, 0.0], [-12.009, 0.0, 0.0], [0.0, 0.0, 50.4]], "symbols": "S Ba Ba S Cu Cu S S Cu Cu S Ba Ba S Cu Cu S S Cu Cu S Ba Ba S Cu Cu S S Cu Cu S Ba Ba S Cu Cu S S Cu Cu S Ba Ba S Cu Cu S S Cu Cu S Ba Ba S Cu Cu S S Cu Cu S Ba Ba S Cu Cu S S Cu Cu S Ba Ba S Cu Cu S S Cu Cu S Ba Ba S Cu Cu S S Cu Cu S Ba Ba S Cu Cu S S Cu Cu S Ba Ba S Cu Cu S S Cu Cu S Ba Ba S Cu Cu S S Cu Cu S Ba Ba S Cu Cu S S Cu Cu S Ba Ba S Cu Cu S S Cu Cu S Ba Ba S Cu Cu S S Cu Cu Lu S Lu S Lu S Lu S Lu S Lu S Lu S Lu S Lu S Lu S Lu S Lu S Lu S Lu S Lu S Lu S Lu S Lu S Lu S Lu S Lu S Lu S Lu S Lu S Lu S Lu S Lu S Lu S Lu S Lu S Lu S Lu S Lu S Lu S Lu S Lu S Lu S Lu S Lu S Lu S Lu S Lu S Lu S Lu S Lu S", "substrate_atoms": 150, "positions_from_the_learned_potential_A": [[-5.01, 4.75, 7.54], [-7.01, 6.8, 8.24], [-5.0, 1.93, 8.56], [-7.01, 9.92, 9.1], [-5.02, 4.75, 9.86], [-5.0, 9.12, 10.0], [-7.0, 3.42, 10.54], [-5.0, 6.9, 10.81], [-7.01, 1.11, 11.15], [-7.02, 5.64, 11.42], [-5.0, 0.4, 12.08], [-7.01, 8.5, 12.82], [-5.0, 3.33, 13.02], [-7.01, 5.58, 13.78], [-5.0, 0.45, 14.47], [-5.0, 6.32, 14.71], [-7.01, 1.73, 15.05], [-5.0, 8.59, 15.4], [-7.01, 4.0, 15.74], [-7.01, 9.87, 15.98], [-5.0, 4.74, 16.67], [-7.01, 6.99, 17.43], [-5.0, 1.83, 17.61], [-7.01, 9.9, 18.38], [-5.0, 4.71, 19.07], [-5.0, 9.16, 19.31], [-7.01, 3.43, 19.64], [-5.0, 6.89, 20.0], [-7.01, 1.16, 20.33], [-7.01, 5.61, 20.57], [-5.0, 0.42, 21.26], [-7.01, 8.49, 22.03], [-5.0, 3.33, 22.21], [-7.01, 5.58, 22.97], [-5.0, 0.45, 23.66], [-5.0, 6.32, 23.9], [-7.01, 1.73, 24.24], [-5.0, 8.59, 24.59], [-7.04, 3.96, 24.97], [-7.01, 9.85, 25.14], [-5.05, 4.75, 25.89], [-7.05, 7.02, 26.53], [-4.92, 1.85, 26.81], [-7.05, 9.9, 27.67], [-5.13, 4.71, 28.19], [-9.72, 0.06, 29.43], [-7.05, 3.74, 29.13], [-5.22, 6.98, 29.12], [-7.35, 0.33, 29.36], [-7.26, 6.03, 29.66], [-1.0, 4.75, 7.54], [-3.01, 6.8, 8.24], [-1.0, 1.93, 8.56], [-3.0, 9.92, 9.1], [-1.01, 4.75, 9.86], [-1.0, 9.12, 10.0], [-3.0, 3.42, 10.54], [-1.0, 6.9, 10.81], [-3.0, 1.11, 11.15], [-3.01, 5.64, 11.42], [-1.0, 0.4, 12.08], [-3.0, 8.5, 12.82], [-1.0, 3.33, 13.02], [-3.0, 5.58, 13.78], [-1.0, 0.45, 14.47], [-1.0, 6.32, 14.71], [-3.0, 1.73, 15.05], [-1.0, 8.59, 15.4], [-3.0, 4.0, 15.74], [-3.0, 9.87, 15.98], [-1.0, 4.74, 16.67], [-3.0, 6.99, 17.43], [-1.0, 1.83, 17.61], [-3.0, 9.9, 18.38], [-1.0, 4.71, 19.07], [-1.0, 9.16, 19.31], [-3.0, 3.43, 19.64], [-1.0, 6.89, 20.0], [-3.0, 1.16, 20.33], [-3.0, 5.61, 20.57], [-1.0, 0.42, 21.26], [-3.0, 8.49, 22.03], [-1.0, 3.33, 22.21], [-3.0, 5.58, 22.97], [-1.0, 0.45, 23.66], [-1.0, 6.32, 23.9], [-3.0, 1.73, 24.24], [-1.0, 8.59, 24.59], [-3.03, 4.0, 24.94], [-2.95, 9.83, 25.07], [-1.05, 4.72, 25.92], [-3.05, 6.98, 26.65], [-0.97, 1.82, 26.76], [-2.75, 9.86, 27.42], [-1.09, 4.52, 28.31], [-1.06, 9.61, 28.91], [-3.11, 3.35, 28.98], [-1.3, 6.54, 29.28], [1.12, 10.24, 29.74], [-3.44, 5.58, 29.7], [-9.01, 4.75, 7.54], [1.0, 6.8, 8.24], [-9.01, 1.93, 8.56], [1.0, 9.92, 9.1], [-9.02, 4.75, 9.86], [3.0, 9.12, 10.0], [1.0, 3.42, 10.54], [-9.01, 6.9, 10.81], [-11.01, 1.11, 11.15], [0.99, 5.64, 11.42], [-9.01, 0.4, 12.08], [1.0, 8.5, 12.82], [-9.01, 3.33, 13.02], [1.0, 5.58, 13.78], [-9.01, 0.45, 14.47], [-9.01, 6.32, 14.71], [-11.01, 1.73, 15.05], [3.0, 8.59, 15.4], [1.0, 4.0, 15.74], [1.0, 9.87, 15.98], [-9.01, 4.74, 16.67], [1.0, 6.99, 17.43], [-9.01, 1.83, 17.61], [1.0, 9.9, 18.38], [-9.01, 4.71, 19.07], [3.0, 9.16, 19.31], [1.0, 3.43, 19.64], [-9.01, 6.89, 20.0], [-11.01, 1.16, 20.33], [1.0, 5.61, 20.57], [-9.01, 0.42, 21.26], [1.0, 8.49, 22.03], [-9.01, 3.33, 22.21], [1.0, 5.58, 22.97], [-9.01, 0.45, 23.66], [-9.01, 6.32, 23.9], [-11.01, 1.73, 24.24], [3.0, 8.59, 24.59], [0.96, 3.98, 24.96], [1.01, 9.86, 25.07], [-9.05, 4.71, 25.93], [0.88, 6.99, 26.55], [-8.98, 1.68, 26.71], [1.1, 9.97, 27.42], [-9.01, 4.59, 28.25], [3.02, 9.25, 28.52], [1.0, 3.43, 28.9], [2.66, 6.97, 29.08], [-8.74, 2.29, 29.83], [0.39, 7.93, 29.91], [1.73, 5.14, 42.49], [-0.71, 3.99, 42.86], [-0.71, 3.99, 40.01], [1.73, 5.14, 39.93], [1.73, 5.14, 37.29], [-0.71, 3.99, 37.29], [-0.7, 3.98, 34.65], [1.74, 5.14, 34.59], [1.64, 5.14, 30.84], [-0.65, 3.93, 31.93], [-1.82, 6.28, 42.49], [-4.27, 5.14, 42.86], [-4.27, 5.14, 40.01], [-1.83, 6.28, 39.93], [-1.83, 6.28, 37.29], [-4.27, 5.14, 37.29], [-4.28, 5.14, 34.66], [-1.82, 6.28, 34.6], [-1.76, 6.3, 31.92], [-4.27, 5.13, 31.98], [-5.38, 7.43, 42.49], [-7.83, 6.28, 42.86], [-7.83, 6.28, 40.01], [-5.39, 7.43, 39.93], [-5.38, 7.43, 37.29], [-7.83, 6.28, 37.29], [-7.83, 6.28, 34.67], [-5.39, 7.43, 34.52], [-5.38, 7.45, 31.72], [-7.88, 6.26, 31.98], [0.4, 1.7, 42.49], [-2.05, 0.55, 42.86], [-2.05, 0.55, 40.01], [0.4, 1.7, 39.93], [0.4, 1.7, 37.29], [-2.05, 0.55, 37.29], [-2.05, 0.55, 34.61], [0.39, 1.69, 34.55], [0.46, 1.74, 30.94], [-1.93, 0.62, 31.81], [-3.16, 2.84, 42.49], [-5.61, 1.7, 42.86], [-5.61, 1.7, 40.01], [-3.16, 2.84, 39.93], [-3.16, 2.84, 37.29], [-5.61, 1.7, 37.29], [-5.61, 1.69, 34.64], [-3.15, 2.84, 34.5], [-3.16, 2.85, 31.56], [-5.6, 1.69, 31.93], [-6.72, 3.99, 42.49], [-9.16, 2.84, 42.86], [-9.17, 2.84, 40.01], [-6.72, 3.99, 39.93], [-6.72, 3.99, 37.29], [-9.16, 2.84, 37.29], [-9.18, 2.85, 34.69], [-6.73, 3.99, 34.55], [-6.75, 3.94, 31.8], [-9.32, 2.99, 32.01], [3.07, 8.58, 42.49], [0.62, 7.43, 42.86], [0.62, 7.43, 40.01], [3.07, 8.58, 39.93], [3.07, 8.58, 37.29], [0.62, 7.43, 37.29], [0.63, 7.43, 34.72], [3.07, 8.58, 34.47], [2.98, 8.53, 31.41], [0.71, 7.27, 32.12], [-0.49, 9.72, 42.49], [-2.94, 8.58, 42.86], [-2.94, 8.58, 40.01], [-0.49, 9.72, 39.93], [-0.49, 9.72, 37.29], [-2.94, 8.58, 37.29], [-2.94, 8.58, 34.64], [-0.48, 9.72, 34.57], [-0.53, 9.69, 31.87], [-2.97, 8.58, 31.94], [-8.05, 0.55, 42.49], [-6.49, 9.72, 42.86], [-6.5, 9.72, 40.01], [-8.05, 0.55, 39.93], [-8.05, 0.55, 37.29], [-6.5, 9.72, 37.29], [-6.5, 9.73, 34.62], [-8.07, 0.55, 34.6], [-8.15, 0.57, 31.94], [-6.62, 9.74, 31.84]], "relaxed_positions_A": [[-5.01, 4.75, 7.54], [-7.01, 6.8, 8.24], [-5.0, 1.93, 8.56], [-7.01, 9.92, 9.1], [-5.02, 4.75, 9.86], [-5.0, 9.12, 10.0], [-7.0, 3.42, 10.54], [-5.0, 6.9, 10.81], [-7.01, 1.11, 11.15], [-7.02, 5.64, 11.42], [-5.0, 0.4, 12.08], [-7.01, 8.5, 12.82], [-5.0, 3.33, 13.02], [-7.01, 5.58, 13.78], [-5.0, 0.45, 14.47], [-5.0, 6.32, 14.71], [-7.01, 1.73, 15.05], [-5.0, 8.59, 15.4], [-7.01, 4.0, 15.74], [-7.01, 9.87, 15.98], [-5.0, 4.74, 16.67], [-7.01, 6.99, 17.43], [-5.0, 1.83, 17.61], [-7.01, 9.9, 18.38], [-5.0, 4.71, 19.07], [-5.0, 9.16, 19.31], [-7.01, 3.43, 19.64], [-5.0, 6.89, 20.0], [-7.01, 1.16, 20.33], [-7.01, 5.61, 20.57], [-5.0, 0.42, 21.26], [-7.01, 8.49, 22.03], [-5.0, 3.33, 22.21], [-7.01, 5.58, 22.97], [-5.0, 0.45, 23.66], [-5.0, 6.32, 23.9], [-7.01, 1.73, 24.24], [-5.0, 8.59, 24.59], [-7.04, 4.02, 24.94], [-6.98, 9.86, 25.1], [-5.05, 4.79, 25.9], [-7.08, 7.03, 26.64], [-4.96, 1.89, 26.83], [-6.84, 9.9, 27.48], [-5.16, 4.76, 28.25], [-9.68, 0.01, 29.44], [-7.05, 3.7, 29.22], [-5.21, 6.99, 29.24], [-7.29, 0.24, 29.52], [-7.24, 5.99, 29.79], [-1.0, 4.75, 7.54], [-3.01, 6.8, 8.24], [-1.0, 1.93, 8.56], [-3.0, 9.92, 9.1], [-1.01, 4.75, 9.86], [-1.0, 9.12, 10.0], [-3.0, 3.42, 10.54], [-1.0, 6.9, 10.81], [-3.0, 1.11, 11.15], [-3.01, 5.64, 11.42], [-1.0, 0.4, 12.08], [-3.0, 8.5, 12.82], [-1.0, 3.33, 13.02], [-3.0, 5.58, 13.78], [-1.0, 0.45, 14.47], [-1.0, 6.32, 14.71], [-3.0, 1.73, 15.05], [-1.0, 8.59, 15.4], [-3.0, 4.0, 15.74], [-3.0, 9.87, 15.98], [-1.0, 4.74, 16.67], [-3.0, 6.99, 17.43], [-1.0, 1.83, 17.61], [-3.0, 9.9, 18.38], [-1.0, 4.71, 19.07], [-1.0, 9.16, 19.31], [-3.0, 3.43, 19.64], [-1.0, 6.89, 20.0], [-3.0, 1.16, 20.33], [-3.0, 5.61, 20.57], [-1.0, 0.42, 21.26], [-3.0, 8.49, 22.03], [-1.0, 3.33, 22.21], [-3.0, 5.58, 22.97], [-1.0, 0.45, 23.66], [-1.0, 6.32, 23.9], [-3.0, 1.73, 24.24], [-1.0, 8.59, 24.59], [-3.03, 4.02, 24.94], [-2.96, 9.84, 25.13], [-1.03, 4.71, 25.9], [-3.03, 6.98, 26.78], [-0.99, 1.74, 26.79], [-2.74, 9.87, 27.5], [-0.96, 4.49, 28.25], [-0.91, 9.7, 28.88], [-3.09, 3.42, 28.92], [-1.17, 6.36, 29.47], [1.38, 10.12, 29.68], [-3.45, 5.56, 29.83], [-9.01, 4.75, 7.54], [1.0, 6.8, 8.24], [-9.01, 1.93, 8.56], [1.0, 9.92, 9.1], [-9.02, 4.75, 9.86], [3.0, 9.12, 10.0], [1.0, 3.42, 10.54], [-9.01, 6.9, 10.81], [-11.01, 1.11, 11.15], [0.99, 5.64, 11.42], [-9.01, 0.4, 12.08], [1.0, 8.5, 12.82], [-9.01, 3.33, 13.02], [1.0, 5.58, 13.78], [-9.01, 0.45, 14.47], [-9.01, 6.32, 14.71], [-11.01, 1.73, 15.05], [3.0, 8.59, 15.4], [1.0, 4.0, 15.74], [1.0, 9.87, 15.98], [-9.01, 4.74, 16.67], [1.0, 6.99, 17.43], [-9.01, 1.83, 17.61], [1.0, 9.9, 18.38], [-9.01, 4.71, 19.07], [3.0, 9.16, 19.31], [1.0, 3.43, 19.64], [-9.01, 6.89, 20.0], [-11.01, 1.16, 20.33], [1.0, 5.61, 20.57], [-9.01, 0.42, 21.26], [1.0, 8.49, 22.03], [-9.01, 3.33, 22.21], [1.0, 5.58, 22.97], [-9.01, 0.45, 23.66], [-9.01, 6.32, 23.9], [-11.01, 1.73, 24.24], [3.0, 8.59, 24.59], [0.99, 3.98, 24.97], [0.98, 9.88, 25.09], [-9.04, 4.73, 25.95], [0.91, 7.02, 26.62], [-8.9, 1.75, 26.77], [0.98, 9.96, 27.4], [-9.03, 4.64, 28.35], [3.67, 9.87, 29.08], [0.98, 3.26, 28.84], [2.62, 6.87, 29.19], [-8.68, 2.19, 29.95], [0.35, 7.97, 29.94], [1.72, 5.12, 42.61], [-0.72, 3.97, 42.98], [-0.73, 3.97, 40.13], [1.72, 5.12, 40.05], [1.72, 5.12, 37.41], [-0.73, 3.97, 37.41], [-0.71, 3.96, 34.73], [1.72, 5.13, 34.75], [1.18, 5.1, 30.67], [-0.79, 3.8, 32.01], [-1.84, 6.26, 42.61], [-4.28, 5.12, 42.98], [-4.28, 5.12, 40.13], [-1.84, 6.27, 40.05], [-1.84, 6.27, 37.41], [-4.28, 5.12, 37.41], [-4.26, 5.13, 34.73], [-1.83, 6.26, 34.76], [-1.82, 6.25, 32.12], [-4.3, 5.05, 32.04], [-5.39, 7.41, 42.61], [-7.84, 6.26, 42.98], [-7.84, 6.27, 40.13], [-5.4, 7.41, 40.05], [-5.4, 7.41, 37.41], [-7.84, 6.27, 37.41], [-7.84, 6.26, 34.75], [-5.39, 7.41, 34.66], [-5.32, 7.45, 31.86], [-7.78, 6.34, 32.09], [0.39, 1.68, 42.61], [-2.06, 0.53, 42.98], [-2.06, 0.53, 40.13], [0.39, 1.68, 40.05], [0.39, 1.68, 37.41], [-2.06, 0.53, 37.41], [-2.05, 0.54, 34.76], [0.39, 1.67, 34.72], [0.36, 1.59, 30.92], [-2.03, 0.58, 32.12], [-3.17, 2.82, 42.61], [-5.62, 1.68, 42.98], [-5.62, 1.68, 40.13], [-3.17, 2.83, 40.05], [-3.17, 2.83, 37.41], [-5.62, 1.68, 37.41], [-5.66, 1.67, 34.67], [-3.18, 2.82, 34.66], [-3.24, 2.77, 31.41], [-5.64, 1.67, 31.97], [-6.73, 3.97, 42.61], [-9.17, 2.82, 42.98], [-9.18, 2.83, 40.13], [-6.73, 3.97, 40.05], [-6.73, 3.97, 37.41], [-9.18, 2.83, 37.41], [-9.18, 2.84, 34.7], [-6.73, 3.97, 34.69], [-6.81, 3.93, 31.96], [-9.42, 3.05, 32.03], [3.06, 8.56, 42.61], [0.61, 7.41, 42.98], [0.61, 7.41, 40.13], [3.05, 8.56, 40.05], [3.06, 8.56, 37.41], [0.61, 7.41, 37.41], [0.59, 7.41, 34.8], [3.06, 8.56, 34.67], [2.94, 8.54, 31.42], [0.7, 7.23, 32.21], [-0.5, 9.7, 42.61], [-2.95, 8.56, 42.98], [-2.95, 8.56, 40.13], [-0.5, 9.71, 40.05], [-0.5, 9.71, 37.41], [-2.95, 8.56, 37.41], [-2.96, 8.56, 34.68], [-0.5, 9.71, 34.68], [-0.52, 9.68, 31.95], [-2.95, 8.58, 31.99], [-8.06, 0.53, 42.61], [-6.51, 9.7, 42.98], [-6.51, 9.71, 40.13], [-8.07, 0.53, 40.05], [-8.06, 0.53, 37.41], [-6.51, 9.71, 37.41], [-6.48, 9.72, 34.73], [-8.07, 0.54, 34.74], [-8.18, 0.55, 32.1], [-6.64, 9.73, 32.03]], "largest_force_eV_per_A": 0.069}, "notes_on_the_results": {"warnings": ["The joined cell has rearranged, moving an atom of Cu in BaCu₂S₂ by 2.6 Å and an atom of Lu in LuS by 1.5 Å, and another search could end elsewhere.", "The crystals have begun to react or mix, and the values include that. These atoms have lost at least half of their shortest bonds to their own crystal, and are bonded to the other: 3 Cu of BaCu₂S₂ (from S to Lu) and 1 Cu of BaCu₂S₂ (from S to S).", "Alone, the slab of BaCu₂S₂ has rearranged, moving an atom of Cu by 3.3 Å. Its bare levels are that slab's, and the work is measured against it."]}, "run_times": ["structure search with the learned potential PET-MAD and D3 (240 atoms): 766 s on 16 vCPUs (AMD EPYC).", "r²SCAN+rVV10 potentials and edges of a bulk crystal in our DFT code (20 atoms): 8 s on 16 vCPUs (AMD EPYC).", "HSE06 band edges of a bulk crystal in our DFT code (20 atoms): 9 s on 60 vCPUs (AMD EPYC).", "r²SCAN+rVV10 relaxation of a slab in our DFT code, 6 runs (90 to 240 atoms): 396 to 26,588 s each on 16 vCPUs (AMD EPYC, Intel Xeon).", "r²SCAN+rVV10 single point of a slab in our DFT code, 3 runs (240 atoms): 4,599 to 8,002 s each on 60 vCPUs (AMD EPYC).", "r²SCAN+rVV10 relaxation of a slab in our DFT code, 3 runs (150 atoms): 222 to 246 s each on 16 vCPUs (AMD EPYC, Intel Xeon).", "r²SCAN+rVV10 single point of a slab in our DFT code, 3 runs (150 atoms): 187 to 397 s each on 60 vCPUs (AMD EPYC, Intel Xeon).", "r²SCAN+rVV10 single point of a slab in our DFT code (90 atoms): 381 s on 16 vCPUs (Intel Xeon)."]}